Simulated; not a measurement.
{"formula": "Y3AgO6", "space_group": "P-1", "property": "effective masses", "method": {"name": "r²SCAN without spin–orbit coupling or phonons, as the bare bands' conductivity masses, averaged over each edge's carriers at 300 K", "program": "The DFT code and BoltzTraP2 26.3.1", "known_error": "We have no test on the edges of a gap that may lie between d levels, whose masses depend strongly on the functional."}, "notes": ["A carrier's mass is the harmonic mean over directions.", "The distance to the next band is the least at one k-point, among the states within 0.1 eV of the edge.", "Coordinates of k are in the reciprocal axes of the conventional cell.", "The remaining notes are on the crystal's structure and ground state.", "In our tests on oxides and fluorides of Cu or Ag that is beyond divalent, the gap in r²SCAN was typically 45 to 65% narrower than HSE06's, which may itself be too wide."], "caution": "Some of these results are doubtful; see the notes after them.", "values": {"electron_mass_mₑ": 1.9, "electron_masses_by_direction_mₑ": {"at 11° from b": 1.0, "at 6° from [10−1]": 2.3, "at 24° from the normal to the bc plane": 5.9}, "electron_density_of_states_mass_mₑ": 2.2, "effective_density_of_conduction_states_at_300_K_per_cm3": 8.1e+19, "conduction_bottom_at": "zone-boundary point k = (0, 0.5, 0)", "distance_to_the_next_conduction_band_eV": 4.13, "hole_mass_mₑ": 2.0, "hole_masses_by_direction_mₑ": {"at 2° from b": 0.73, "at 4° from a": 8.6, "at 3° from the normal to the ab plane": 27}, "hole_density_of_states_mass_mₑ": 7.6, "effective_density_of_valence_states_at_300_K_per_cm3": 5.2e+20, "valence_top_at": "near k = (0.18, 0.02, 0.35)", "distance_to_the_next_valence_band_eV": 0.15}, "structure": {"cell": {"a": 3.565, "b": 5.534, "c": 7.016, "alpha": 90.11, "beta": 102.85, "gamma": 91.29}, "sites": [["Ag", "1a", 0, 0, 0], ["Y", "1b", 0, 0, 0.5], ["Y", "2i", 0.3862, 0.4685, 0.2351], ["O", "2i", 0.1296, 0.8002, 0.7879], ["O", "2i", 0.1662, 0.3134, 0.8935], ["O", "2i", 0.4773, 0.7436, 0.4714]], "relaxed_in": "r²SCAN", "starting_structure": "a guess, made by putting other elements into another crystal's structure, and relaxing or resizing it with learned potentials"}, "ground_state": {"method": "r²SCAN", "program": "dft", "energy_above_hull_meV_per_atom": 0, "magnetic_order": "none"}, "notes_on_the_results": {"notes": ["The gap of these bands, 1.43 eV, is well under HSE06's with spin–orbit coupling, 2.47, so their edges may be other states than the real ones, or have other shapes."]}, "run_times": {"this_property": ["r²SCAN single point with band energies, 5 runs (10 atoms, 72 k-points): from 8 s (bands at 196 k-points) to 10 s (bands at 320 k-points) on 16 vCPUs (AMD EPYC), summing to 44 s.", "r²SCAN single point with band energies (10 atoms, 72 k-points, bands at 1 k-point): 11 s on 4 vCPUs (AMD EPYC).", "BoltzTraP2, band interpolation and Boltzmann transport (10 atoms, 4 bands, 724 irreducible k-points): 16 s on 4 vCPUs (AMD EPYC).", "Together these used 14 vCPU-minutes."]}}